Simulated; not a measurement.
{"subject": "Segregation of Ti to the (21-31) twin boundary of Ru (hcp)", "series": ["Guests at the (21-31) twin boundary of Ru (hcp), in which the guest changes", "Ti at the grain boundaries of Ru (hcp), in which the boundary changes", "Ti at the (21-31) twin boundary of hcp metals, in which the host changes"], "method": "Plane-wave PAW r²SCAN, at a cutoff of 450 eV, with no spin–orbit coupling, zero-point energy or entropy. The periodic cell has 168 sites and one guest for every 0.93 nm² of the boundary, 8.9 Å from its images. Its size is fixed, and its second boundary, whose atoms are held, is 12.4 Å away. The learned potential PET-MAD proposed forms at the boundary from 31 starts. r²SCAN relaxed 7 of those forms, mostly the likeliest to be lowest. The perfect crystal, in a cell of 96 sites, was searched likewise. The starts had the guest both on sites and in holes, and an atom that it replaces goes to the perfect crystal. A guest beside a vacancy wasn't tried, and a large one may lie lower there. Relaxations ran to 0.015 eV/Å, looser than the program's default, on 4 k-points with a Gaussian smearing of 0.25 eV. Each energy is a single point on 25 k-points, at a smearing of 0.15 eV, with a search for lower electronic states, extrapolated to no smearing. In those the program solves a few k-points and interpolates to the rest, which isn't its default, and the search's trials take a coarser mesh. The other cells' meshes are about as dense. The other methods are such single points on r²SCAN's lowest structures, scaled to their own volume of Ru: PBEsol (360 eV, lengths × 0.9954) and RPBE (360 eV, lengths × 1.0116). Neighbours are an element's atoms up to 1.25 times as far as its nearest. A segregation energy is a form's energy less that of the guest's lowest form in the perfect crystal, so a negative one means that the boundary binds it. Whether the guest would dissolve or precipitate isn't tested.", "known_errors": "In our tests on 14 cases in metals, twice the area moved the lowest segregation energy by 0.04 eV on average (6% of the mean size, and at most 0.20 eV), and the change in the work of separation by 0.05 eV on average (5% of the mean size, and at most 0.39 eV). Harder searches on other potentials found a form over 0.05 eV lower, in the bulk or at the boundary, in none of 40 random cases, and on the faces in 1 of 40.", "lab_check": "This sort missed its lab check, of segregation energies in metals. Differences between guests' enthalpies in one metal were off by 0.43 eV, or 139% of their measured size. The median of three of our higher-energy boundaries stood for a polycrystal. Ours is the lowest site's energy at 0 K, while a measurement is made hot, and averages over many sites.", "clean_boundary": {"method": "r²SCAN", "crystal": "hcp", "disorientation_deg": 31.92, "energy_J_m2": 1.965, "excess_volume_A": 0.3, "work_of_separation_J_m2": 5.08, "roomiest_hole_radius_A": 2.09, "roomiest_hole_radius_in_the_bulk_A": 1.89, "repeat_in_coincidence_cells": 1, "found_by": "A search of 1,665 trials on interatomic potentials, ranked by the learned PET-MAD, varied the grains' slide, the boundary's number of atoms and its repeat, at the crystal's composition. r²SCAN relaxed the lowest candidates, and this is the lowest of those that ended soundly, or the simplest that ties with it."}, "in_the_perfect_crystal": [{"form": "in place of Ru", "r²SCAN": {"site_without_the_guest": {"neighbours": "12 Ru at a mean 2.67 Å", "Voronoi_volume_A3": 13.5}, "guest_to_neighbours_A": {"Ru": [2.66, 2.66, 2.66, 2.66, 2.66, 2.66, 2.72, 2.73, 2.73, 2.73, 2.73, 2.73]}, "guest_Voronoi_volume_A3": 13.8, "largest_move_of_the_host_A": 0.02, "guest_Bader_charge_e": 1.45}}], "at_the_boundary": [{"form": "in place of Ru, 0.6 Å from the plane (the roomiest site)", "such_places_per_nm2": 3.21, "r²SCAN": {"site_without_the_guest": {"neighbours": "10 Ru at a mean 2.72 Å", "Voronoi_volume_A3": 15.6}, "guest_to_neighbours_A": {"Ru": [2.49, 2.49, 2.64, 2.75, 2.77, 2.8, 2.86, 2.86, 2.97, 3.0]}, "guest_Voronoi_volume_A3": 16.2, "largest_move_of_the_host_A": 0.09, "guest_Bader_charge_e": 1.46, "segregation_energy_eV": -0.5}}, {"form": "in place of Ru, 2.2 Å from the plane", "such_places_per_nm2": 3.21, "r²SCAN": {"site_without_the_guest": {"neighbours": "12 Ru at a mean 2.71 Å", "Voronoi_volume_A3": 14.2}, "guest_to_neighbours_A": {"Ru": [2.59, 2.63, 2.64, 2.69, 2.69, 2.74, 2.74, 2.75, 2.77, 2.84, 2.85, 2.97]}, "guest_Voronoi_volume_A3": 14.6, "largest_move_of_the_host_A": 0.06, "guest_Bader_charge_e": 1.46, "segregation_energy_eV": -0.42}}, {"form": "in place of Ru, 0.2 Å from the plane", "such_places_per_nm2": 3.21, "r²SCAN": {"site_without_the_guest": {"neighbours": "12 Ru at a mean 2.76 Å", "Voronoi_volume_A3": 14.9}, "guest_to_neighbours_A": {"Ru": [2.54, 2.57, 2.61, 2.76, 2.8, 2.81, 2.86, 2.87, 2.87, 2.88, 2.88, 2.9]}, "guest_Voronoi_volume_A3": 15.2, "largest_move_of_the_host_A": 0.08, "guest_Bader_charge_e": 1.44, "segregation_energy_eV": -0.42}}, {"form": "in place of Ru, 1.6 Å from the plane", "such_places_per_nm2": 3.21, "r²SCAN": {"site_without_the_guest": {"neighbours": "11 Ru at a mean 2.71 Å", "Voronoi_volume_A3": 15.1}, "guest_off_that_site_A": 0.33, "guest_to_neighbours_A": {"Ru": [2.63, 2.63, 2.68, 2.68, 2.75, 2.76, 2.78, 2.81, 2.85, 3.05, 3.1]}, "guest_Voronoi_volume_A3": 16.0, "largest_move_of_the_host_A": 0.11, "guest_Bader_charge_e": 1.46, "segregation_energy_eV": -0.36}}, {"form": "in place of Ru, 0.9 Å from the plane", "such_places_per_nm2": 3.21, "r²SCAN": {"site_without_the_guest": {"neighbours": "10 Ru at a mean 2.63 Å", "Voronoi_volume_A3": 14.2}, "guest_to_neighbours_A": {"Ru": [2.35, 2.57, 2.62, 2.64, 2.65, 2.69, 2.7, 2.75, 2.77, 2.83]}, "guest_Voronoi_volume_A3": 14.4, "largest_move_of_the_host_A": 0.07, "guest_Bader_charge_e": 1.41, "segregation_energy_eV": -0.33}}, {"form": "in place of Ru, 0.6 Å from the plane", "such_places_per_nm2": 3.21, "r²SCAN": {"site_without_the_guest": {"neighbours": "10 Ru at a mean 2.65 Å", "Voronoi_volume_A3": 14.7}, "guest_to_neighbours_A": {"Ru": [2.43, 2.61, 2.62, 2.63, 2.72, 2.74, 2.76, 2.79, 2.8, 2.89]}, "guest_Voronoi_volume_A3": 15.3, "largest_move_of_the_host_A": 0.11, "guest_Bader_charge_e": 1.44, "segregation_energy_eV": -0.3}}, {"form": "in place of Ru, 3.1 Å from the plane (the tightest site)", "such_places_per_nm2": 3.21, "r²SCAN": {"site_without_the_guest": {"neighbours": "12 Ru at a mean 2.65 Å", "Voronoi_volume_A3": 13.2}, "guest_to_neighbours_A": {"Ru": [2.58, 2.59, 2.63, 2.63, 2.63, 2.68, 2.69, 2.7, 2.71, 2.73, 2.73, 2.74]}, "guest_Voronoi_volume_A3": 13.4, "largest_move_of_the_host_A": 0.05, "guest_Bader_charge_e": 1.42, "segregation_energy_eV": 0.0}}], "lowest_form": {"segregation_energy_eV": {"r²SCAN": -0.5, "PBEsol": -0.53, "RPBE": -0.48}, "agreement": "The methods agree on the sign. In r²SCAN, PBEsol and RPBE the boundary binds the guest. They span 0.05 eV, or 9% of the largest."}, "cohesion": {"method": "The cell is parted at the weakest cut that was found for the clean boundary (others may be as weak) by 13 Å of vacuum, with a dipole correction, and relaxed. The change in the work of separation is the guest's energy on the faces less that in its lowest form at the boundary (Rice and Wang's measure), so a positive one strengthens it and a negative one embrittles it. This is ideal brittle parting, with no plasticity, and it matters only as far as the guest gathers there. r²SCAN relaxed 3 of the potential's forms on the faces.", "lab_check": "This sort passed its lab check, of the sign of a guest's effect on cohesion in metals. Most of those measurements are loose, and the size of the change is unchecked.", "doubts": ["Some of these results are doubtful; see the notes after them."], "with_the_guest_in_its_lowest_form_on_or_just_under_either_face": {"form": "in place of Ru, in the outermost plane of a face", "r²SCAN": {"site_without_the_guest": {"neighbours": "6 Ru at a mean 2.60 Å"}, "guest_to_neighbours_A": {"Ru": [2.51, 2.54, 2.57, 2.64, 2.71, 2.75]}, "largest_move_of_the_host_A": 0.06, "guest_Bader_charge_e": 1.29, "change_in_work_function_eV": -0.16, "segregation_energy_eV": -0.86}, "change_in_work_of_separation_eV_per_guest": {"r²SCAN": -0.36, "PBEsol": -0.54, "RPBE": -0.32}, "at_this_coverage": {"r²SCAN": {"J_m2": -0.06, "percent_of_the_clean_work": -1.2}}, "agreement": "The methods agree on the sign. In r²SCAN, PBEsol and RPBE it lowers the work of separation of the boundary. They span 0.22 eV, or 41% of the largest."}, "with_the_guest_left_where_that_cut_finds_it": "the same form", "notes_on_the_results": {"doubts": ["In r²SCAN, on the faces, the cell without the guest is magnetic, which may be an artefact."]}}, "structure": {"about": "The lowest form at the boundary, relaxed in r²SCAN, in Å, from the guest outwards. The boundary is normal to z.", "cell": [[8.669, 6.17, 0.0], [-6.474, 6.17, 0.0], [0.0, 0.0, 24.867]], "atoms": "Ti 0.00 0.00 0.00; Ru 1.14 0.97 -1.99; Ru -2.29 -0.64 -0.77; Ru -1.79 1.59 1.11; Ru 1.81 -0.52 2.00; Ru 1.10 -2.51 0.42; Ru 0.71 1.90 1.93; Ru -1.42 -2.19 1.16; Ru -0.73 -0.25 2.75; Ru 2.80 -0.61 -0.77; Ru -0.37 -1.16 -2.74; Ru -1.42 1.21 -2.59; Ru -1.10 -3.12 -1.10; Ru 1.48 -2.82 -1.88; Ru -0.38 3.71 0.40; Ru 3.25 1.55 1.06; Ru 0.05 3.31 -1.86; Ru -3.23 -0.51 1.98; Ru 0.35 -2.63 2.96; Ru 2.49 3.01 -1.09; Ru -2.55 3.02 -1.08; Ru 2.16 -0.90 -3.45; Ru 3.62 -2.16 1.16; Ru -3.94 1.00 -1.93; Ru 0.39 0.78 -4.49; Ru -2.90 -0.88 -3.43; Ru 3.65 1.22 -2.60; Ru 2.19 3.98 1.17; Ru -4.02 -2.45 0.39; Ru -2.51 1.42 3.75; Ru -1.08 3.54 2.96; Ru -0.36 -4.61 1.07; Ru 2.56 1.42 3.75; Ru 0.03 1.71 4.48; Ru 1.09 -0.69 4.62; Ru -2.16 -2.34 3.64; Ru -3.57 -2.85 -1.87; Ru -4.95 0.02 0.04; Ru 1.86 2.91 -3.67; Ru -4.35 1.86 1.90; Ru 4.33 -0.23 2.74; Ru 5.16 0.01 0.05; Ru 2.88 -2.35 3.64; Ru -1.76 -3.27 -3.68; Ru 0.74 -2.97 -4.37; Ru -0.69 3.20 -4.36; Ru 1.46 3.81 3.65; Ru 4.67 -1.17 -2.69; Ru -2.93 -4.30 1.88; Ru -1.43 -0.40 5.34; Ru 0.01 -4.95 -2.60; Ru -1.07 -1.32 -5.34; Ru -3.19 2.90 -3.68; Ru -2.12 1.08 -5.20; Ru 1.37 5.55 -0.75; Ru 2.93 1.08 -5.20; Ru -3.95 -0.69 4.62; Ru -1.07 -4.75 3.74; Ru -4.69 -2.64 2.96; Ru -5.43 -1.17 -2.69; Ru -0.35 -2.82 5.50; Ru 0.72 5.28 -3.42; Ru 1.46 -1.03 -6.08; Ru -5.77 -0.25 2.74; Ru 3.62 -0.40 5.34; Ru -4.65 0.78 -4.49; Ru 6.18 0.99 -1.92; Ru -1.78 3.35 5.50; Ru 1.82 1.25 6.36; Ru 3.99 -1.32 -5.33; Ru -4.31 -2.97 -4.36; Ru 1.12 2.72 -6.23; Ru -5.03 1.71 4.48; Ru 5.08 1.71 4.48; Ru 2.16 -2.51 6.22; Ru 5.45 0.78 -4.48; Ru -3.59 -1.03 -6.08; Ru -0.34 0.61 -7.11; Ru 6.85 -0.51 2.00; Ru 3.27 3.35 5.51; Ru -3.23 1.25 6.36; Ru 0.74 3.66 6.22; Ru -2.88 -2.51 6.21; Ru 0.35 -0.86 7.24; Ru -0.69 -5.09 -5.20; Ru -0.70 1.53 7.12; Ru -2.51 -3.45 -6.23; Ru 2.54 -3.45 -6.23; Ru 0.01 -3.14 -6.94; Ru -1.41 3.03 -6.94; Ru 6.14 -0.68 4.62; Ru 0.03 5.14 -6.08; Ru 2.19 0.91 -7.82; Ru -6.11 -1.32 -5.32; Ru -1.80 -4.93 6.36; Ru -2.16 -0.57 7.96; Ru -1.80 -1.49 -7.97; Ru -2.86 0.90 -7.82; Ru 3.63 3.03 -6.94; Ru -6.48 -0.40 5.34; Ru 4.34 1.53 7.11; Ru 2.88 -0.57 7.96; Ru 0.72 -4.64 7.12; Ru 4.71 0.61 -7.10; Ru -4.70 -0.86 7.24; Ru -1.08 -2.98 8.08; Ru 3.25 -1.49 -7.97; Ru 0.73 -1.20 -8.70; Ru -5.39 0.61 -7.10; Ru -2.50 3.18 8.08; Ru 2.54 3.18 8.08; Ru 5.40 -0.86 7.24; Ru 1.13 1.10 9.02; Ru 0.39 2.56 -8.80; Ru 1.42 -2.69 8.76; Ru 1.83 4.68 -7.96; Ru 0.00 3.48 8.76; Ru -1.43 -5.27 -7.82; Ru 1.82 -3.61 -8.80; Ru -1.04 0.46 -9.70; Ru -4.32 -1.20 -8.70; Ru 1.46 5.60 7.96; Ru -3.63 -2.69 8.76; Ru -3.92 1.10 9.01; Ru -0.35 -1.00 9.84; Ru -1.39 1.38 9.74; Ru -3.23 -3.61 -8.80; Ru -0.70 -3.31 -9.48; Ru -2.13 2.86 -9.48; Ru 2.92 2.86 -9.48; Ru 3.66 1.38 9.74; Ru 4.00 0.46 -9.70; Ru 5.78 -1.20 -8.70; Ru 1.47 0.73 -10.45; Ru 2.16 -0.78 10.51; Ru 0.04 -4.79 9.74; Ru -2.89 -0.78 10.51; Ru 4.70 -1.00 9.84; Ru -2.47 -1.65 -10.56; Ru 6.18 1.10 9.01; Ru 2.57 -1.65 -10.56; Ru -3.57 0.73 -10.45; Ru 1.80 3.06 10.57; Ru -1.82 -3.11 10.57; Ru -5.39 -1.00 9.84; Ru 0.01 -1.35 -11.37; Ru -6.09 0.46 -9.70; Ru -3.25 3.06 10.57; Ru -0.33 2.41 -11.27; Ru 1.15 4.51 -10.56; Ru 0.78 -2.81 11.34; Ru 0.48 0.83 11.69; Ru 0.73 5.39 10.51; Ru -0.65 3.36 11.34; Ru 1.09 -3.76 -11.27; Ru 6.52 0.73 -10.45; Ru -4.27 -2.81 11.34; Ru 4.71 2.41 -11.27; Ru -5.04 -1.35 -11.37; Ru 5.06 -1.35 -11.37; Ru -1.87 0.21 -12.39; Ru 2.24 2.67 -12.04; Ru -4.56 0.83 11.69; Ru -1.38 -3.50 -12.04; Ru -2.80 2.67 -12.04; Ru 3.17 0.21 -12.39; Ru 5.53 0.83 11.69; Ru -6.92 0.21 -12.39"}, "run_times": ["relaxations with the learned potential PET-MAD, which propose the guest's sites, 3 runs (96 to 168 atoms): 115 to 162 s each on 16 vCPUs (AMD EPYC, Intel Xeon).", "r²SCAN relaxation, 4 runs (96 to 97 atoms): 79 to 528 s each on 8 vCPUs (AMD EPYC).", "r²SCAN single point, with a search for lower electronic states, in the DFT code, 2 runs (96 atoms): 659 to 1,084 s each on 8 vCPUs (AMD EPYC).", "PBEsol stresses of the perfect crystal, for its lattice, in the DFT code (2 atoms): 13 s on 16 vCPUs (AMD EPYC).", "PBEsol single point, with a search for lower electronic states, in the DFT code, 2 runs (96 atoms): 295 to 542 s each on 8 vCPUs (AMD EPYC).", "RPBE stresses of the perfect crystal, for its lattice, in the DFT code (2 atoms): 13 s on 16 vCPUs (AMD EPYC).", "RPBE single point, with a search for lower electronic states, in the DFT code, 2 runs (96 atoms): 255 to 546 s each on 8 vCPUs (AMD EPYC).", "r²SCAN relaxation (168 atoms): 267 s on 16 vCPUs (AMD EPYC).", "r²SCAN relaxation, 16 runs (168 to 169 atoms): 11 to 62 s each on one H200.", "r²SCAN single point, with a search for lower electronic states, in the DFT code (168 atoms): 1,562 s on 16 vCPUs (Intel Xeon).", "r²SCAN single point, with a search for lower electronic states, in the DFT code, 13 runs (168 atoms): 55 to 286 s each on one H200.", "PBEsol single point, with a search for lower electronic states, in the DFT code, 3 runs (168 atoms): 28 to 39 s each on one H200.", "PBEsol single point, with a search for lower electronic states, in the DFT code (168 atoms): 880 s on 16 vCPUs (AMD EPYC).", "RPBE single point, with a search for lower electronic states, in the DFT code, 2 runs (168 atoms): 891 to 973 s each on 16 vCPUs (AMD EPYC, Intel Xeon).", "r²SCAN relaxation, in which at least one calculation stopped for want of memory, 3 runs: 882 to 2,349 s each on 16 vCPUs (AMD EPYC).", "RPBE single point, with a search for lower electronic states, in the DFT code, 2 runs (168 atoms): 48 to 49 s each on one H200."]}